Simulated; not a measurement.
{"material": "Ibam Ba₂ZnSb₂(011) on R-3m CaGa₂As₂(11-20)", "family": "junctions of semiconductors and insulators", "design": {"substrate": "CaGa2As2", "film": "Ba2ZnSb2", "fit": 1}, "method": "One abrupt interface between two stoichiometric slabs in vacuum, at 0 K, with the film strained to the substrate. Indices are on the axes of each space group's standard setting. Each crystal was relaxed beforehand in r²SCAN+rVV10 in VASP. The learned potential PET-MAD ranked its faces and endings, and with D3 chose the arrangement, and but for magnetic metals and some other magnets set the film's thinning and inner displacements and each slab's far face, which DFT holds as they are. r²SCAN+rVV10 in our DFT code (PAW, 480 eV, dipole correction) relaxed up to 6 Å on each side of the interface, and the same atoms of each slab alone, for up to three pairs of endings. The values are those of the pair with the highest work of separation less the cost of its two cuts, which is the potential's less what the bare slabs gain in DFT. Band edges are those of the unstrained bulk crystals in HSE06, plus any spin–orbit shift from r²SCAN in VASP, lined up by the atoms' potentials in each slab's middle, and followed to the interface along any field there.", "check_against_measurements": {"summary": "The valence offsets were compared with published measurements on 103 pairs, whatever face was measured, and the conduction offsets on 40, many of them derived from measured gaps. They were 0.91 and 0.93 eV off (root mean square). Half of the valence offsets were within 0.38 eV, but 19 missed by over 1 eV, and the worst by 3.9 eV. Sorted afterwards, those with a face that is said to be made neutral by a partly filled plane, or with a warning of a field, did no better than predicting no change, and those with a gap of over 6 eV were about 1.2 eV off. The work and the dipole are unchecked. About a fifth of the library was added after this comparison: most of its magnets, ordered alloys and semimetals, every crystal of over 24 atoms, and those with Pr, Nd or a noble gas.", "properties": {"valence offset": {"bar": "missed, with a mean error in a change of 0.92 eV, against a bar of 0.35 and 1.76 for predicting no change", "least_change_taken_as_resolved": "0.95 eV"}, "conduction offset": {"bar": "missed, with a mean error in a change of 0.70 eV, against a bar of 0.35 and 1.42 for predicting no change", "least_change_taken_as_resolved": "0.95 eV"}}}, "known_limit": "Our DFT code often warns that a k-mesh, which is shifted off Γ, lacks the crystal's symmetry. For 107 bulk crystals with that warning, the HSE06 gaps were within 0.1 eV of VASP's. Its effect on the slabs is untested.", "warnings": ["Nothing tests how far the two crystals would react in time, or whether this interface could be grown. Other faces, endings or oxygen contents can give very different values."], "caution": "Some of these results are doubtful; see the notes after them.", "substrate": {"formula": "CaGa2As2", "space_group": "R-3m", "lattice_lengths_A": [3.976, 3.976, 24.89], "face": "(11-20)", "cells_in_the_ending": 1, "outer_planes_before_relaxing": "CaGa₂As₂, CaGa₂As₂ at 2.0 Å", "on_the_relaxed_bare_face": "each element's outermost atom lies at a depth of 0.0 Å for As, 0.2 Å for Ca and 0.5 Å for Ga", "hse06_gap_eV": 0.4, "r2scan_rvv10_gap_without_spin_orbit_coupling_eV": 0.18, "spin_orbit_coupling_included": true, "bare_ionisation_energy_eV": 3.33, "bare_electron_affinity_eV": 2.92}, "film": {"formula": "Ba2ZnSb2", "space_group": "Ibam", "lattice_lengths_A": [7.205, 14.174, 6.968], "face": "(011)", "cells_in_the_ending": 1, "outer_planes_before_relaxing": "BaSb, Zn at 0.9 Å, BaSb at 1.7 Å", "on_the_relaxed_bare_face": "each element's outermost atom lies at a depth of 0.0 Å for Sb, 0.3 Å for Ba and 0.4 Å for Zn", "note": "The lattice lengths are the unstrained crystal's, and the bare levels the strained film's.", "hse06_gap_eV": 0.62, "r2scan_rvv10_gap_without_spin_orbit_coupling_eV": 0.56, "spin_orbit_coupling_included": true, "bare_ionisation_energy_eV": 3.69, "bare_electron_affinity_eV": 3.08}, "fit": "2 cells of Ba₂ZnSb₂(011) on 2 of CaGa₂As₂(11-20), with [11-1] along [1-10-1], in 114.3 Å² and 200 atoms; the film is strained by +4.2% and −3.6% in the plane and −0.1% along its normal", "values": {"valence_offset_eV": -0.37, "conduction_offset_eV": -0.15, "work_of_separation_J_per_m2": 0.97, "shortest_distance_across_A": 2.61, "interface_dipole_eV": 0.0, "alignment": "staggered (type II), with the lower conduction edge in Ba₂ZnSb₂ and the higher valence edge in CaGa₂As₂"}, "standard_errors": {}, "definitions": {"valence_offset_eV": "The film's valence edge less the substrate's.", "conduction_offset_eV": "The film's conduction edge less the substrate's.", "work_of_separation_J_per_m2": "The energy to part the interface into two relaxed slabs, with the film still strained.", "shortest_distance_across_A": "The shortest distance between an atom of the substrate and one of the film.", "interface_dipole_eV": "How far joining raises the film's levels against the substrate's, from where a common vacuum level puts them."}, "search": ["the learned potential PET-MAD, with D3's dispersion, relaxed 32 placings, and has a work of separation of 0.97 J/m² for this one", "CaGa₂As₂ ends, before relaxing and in one cell of its face, in CaGa₂As₂, CaGa₂As₂ at 2.0 Å", "Ba₂ZnSb₂ ends, before relaxing and in one cell of its face, in BaSb, Zn at 0.9 Å, BaSb at 1.7 Å"], "other_endings": [], "bonding": "shortest distance across 2.61 Å (Sb–As, the film's atom first); contacts within 1.17 times their covalent radii and 0.7 Å of both atoms' shortest: Sb–As 0.9 per nm² at 2.61 Å, Zn–As 1.8 per nm² at 2.62–2.72 Å, Sb–Ga 0.9 per nm² at 2.67 Å, Zn–Ga 0.9 per nm² at 2.69 Å, Zn–Ca 0.9 per nm² at 3.08 Å, Sb–Ca 1.8 per nm² at 3.10–3.20 Å, Ba–As 2.6 per nm² at 3.13–3.78 Å, Ba–Ga 2.6 per nm² at 3.27–3.69 Å, Ba–Ca 0.9 per nm² at 3.51 Å", "structure": {"cell_A": [[2.296, 8.297, 0.0], [-13.774, 0.0, 0.0], [0.0, 0.0, 60.48]], "symbols": "Ca Ga Ga As As Ca Ga Ga As As Ca Ga Ga As As Ca Ga Ga As As Ca Ga Ga As As Ca Ga Ga As As Ca Ga Ga As As Ca Ga Ga As As Ca Ga Ga As As Ca Ga Ga As As Ca Ga Ga As As Ca Ga Ga As As Ca Ga Ga As As Ca Ga Ga As As Ca Ga Ga As As Ca Ga Ga As As Ca Ga Ga As As Ca Ga Ga As As Ca Ga Ga As As Ca Ga Ga As As Ca Ga Ga As As Ca Ga Ga As As Ca Ga Ga As As Ca Ga Ga As As Sb Ba Zn Ba Sb Sb Ba Zn Ba Sb Sb Ba Zn Ba Sb Sb Ba Zn Ba Sb Sb Ba Zn Ba Sb Sb Ba Zn Ba Sb Sb Ba Zn Ba Sb Sb Ba Zn Ba Sb Sb Ba Zn Ba Sb Sb Ba Zn Ba Sb Sb Ba Zn Ba Sb Sb Ba Zn Ba Sb Sb Ba Zn Ba Sb Sb Ba Zn Ba Sb Sb Ba Zn Ba Sb Sb Ba Zn Ba Sb", "substrate_atoms": 120, "positions_from_the_learned_potential_A": [[-3.45, 0.0, 6.8], [-12.25, 5.3, 7.04], [-6.11, 2.98, 7.06], [-1.24, 1.87, 6.59], [-3.36, 6.44, 6.58], [-4.59, 8.3, 8.58], [-2.36, 5.37, 8.61], [-2.23, 2.93, 8.61], [-4.58, 1.91, 8.69], [-0.0, 6.39, 8.67], [-1.15, 8.29, 10.69], [1.18, 5.38, 10.69], [-5.78, 2.93, 10.69], [-1.17, 1.9, 10.68], [-3.43, 6.39, 10.68], [-4.59, 8.3, 12.66], [-2.3, 5.36, 12.66], [-2.3, 2.94, 12.66], [-4.59, 1.92, 12.66], [0.0, 6.38, 12.66], [-1.15, 8.3, 14.64], [1.15, 5.36, 14.64], [-5.74, 2.94, 14.64], [-1.15, 1.92, 14.64], [-3.44, 6.38, 14.64], [-4.59, 8.3, 16.63], [-2.3, 5.36, 16.63], [-2.3, 2.94, 16.63], [-4.59, 1.92, 16.63], [0.0, 6.38, 16.63], [-1.15, 8.3, 18.62], [1.15, 5.36, 18.62], [-5.74, 2.94, 18.62], [-1.15, 1.92, 18.62], [-3.44, 6.38, 18.62], [-4.59, 8.3, 20.61], [-2.3, 5.36, 20.61], [-2.3, 2.94, 20.61], [-4.59, 1.92, 20.61], [0.0, 6.38, 20.61], [-1.15, 8.3, 22.6], [1.15, 5.36, 22.6], [-5.74, 2.94, 22.6], [-1.15, 1.92, 22.6], [-3.44, 6.38, 22.6], [-6.92, 0.09, 24.56], [-2.26, 5.39, 24.57], [-2.29, 2.94, 24.57], [-4.57, 1.89, 24.54], [0.02, 6.39, 24.59], [-3.45, 0.07, 26.62], [1.03, 5.43, 26.71], [-5.72, 2.94, 26.49], [-1.07, 1.85, 26.59], [-3.53, 6.48, 26.43], [-6.7, 0.09, 28.55], [-2.42, 5.62, 28.44], [-2.55, 3.21, 27.92], [-4.59, 2.17, 28.62], [-0.14, 6.51, 28.63], [-10.33, 0.0, 6.8], [-5.36, 5.3, 7.04], [0.77, 2.98, 7.06], [-8.13, 1.87, 6.59], [-10.24, 6.44, 6.58], [2.29, 8.3, 8.58], [-9.24, 5.37, 8.61], [-9.12, 2.93, 8.61], [-11.47, 1.91, 8.69], [-6.89, 6.39, 8.67], [-8.04, 8.29, 10.69], [-5.7, 5.38, 10.69], [-12.67, 2.93, 10.69], [-8.05, 1.9, 10.68], [-10.31, 6.39, 10.68], [-11.48, 8.3, 12.66], [-9.18, 5.36, 12.66], [-9.18, 2.94, 12.66], [-11.48, 1.92, 12.66], [-6.89, 6.38, 12.66], [-8.03, 8.3, 14.64], [-5.74, 5.36, 14.64], [-12.63, 2.94, 14.64], [-8.03, 1.92, 14.64], [-10.33, 6.38, 14.64], [-11.48, 8.3, 16.63], [-9.18, 5.36, 16.63], [-9.18, 2.94, 16.63], [-11.48, 1.92, 16.63], [-6.89, 6.38, 16.63], [-8.03, 8.3, 18.62], [-5.74, 5.36, 18.62], [-12.63, 2.94, 18.62], [-8.03, 1.92, 18.62], [-10.33, 6.38, 18.62], [-11.48, 8.3, 20.61], [-9.18, 5.36, 20.61], [-9.18, 2.94, 20.61], [-11.48, 1.92, 20.61], [-6.89, 6.38, 20.61], [-8.03, 8.3, 22.6], [-5.74, 5.36, 22.6], [-12.63, 2.94, 22.6], [-8.03, 1.92, 22.6], [-10.33, 6.38, 22.6], [-11.46, 8.26, 24.6], [-9.2, 5.36, 24.6], [-9.21, 2.92, 24.59], [-11.48, 1.9, 24.63], [-6.91, 6.4, 24.51], [-7.97, 8.05, 26.64], [-5.78, 5.35, 26.46], [-12.59, 2.98, 26.61], [-8.07, 2.0, 26.67], [-10.36, 6.31, 26.66], [2.23, 8.1, 28.63], [-9.16, 5.83, 28.96], [-9.22, 3.36, 28.42], [-11.19, 1.85, 28.44], [-6.71, 6.12, 28.59], [-9.15, 0.12, 53.9], [-4.14, 6.12, 53.68], [-8.56, 2.43, 53.02], [-8.91, 6.06, 52.37], [-6.34, 3.66, 52.22], [-10.37, 3.18, 50.9], [-7.78, 0.63, 50.51], [-7.87, 3.99, 49.96], [-4.61, 4.74, 49.24], [-7.68, 6.6, 49.08], [-7.14, 2.61, 47.7], [-10.22, 4.46, 47.53], [-6.94, 5.2, 46.84], [-9.29, 0.16, 46.14], [-4.39, 6.08, 45.99], [-8.42, 5.55, 44.55], [-5.81, 3.17, 44.4], [-5.88, 6.43, 43.7], [-10.64, 3.02, 43.01], [-7.97, 0.72, 42.84], [-5.13, 5.03, 41.45], [-8.21, 6.89, 41.28], [-4.93, 7.62, 40.59], [-7.28, 2.58, 39.89], [-10.41, 4.35, 39.74], [-6.41, 7.97, 38.31], [-3.8, 5.59, 38.16], [-6.16, 0.56, 37.46], [-8.63, 5.44, 36.76], [-5.96, 3.14, 36.59], [-3.11, 7.58, 35.14], [-8.42, 1.08, 35.05], [-5.11, 1.81, 34.21], [-5.15, 5.03, 33.64], [-8.45, 6.74, 33.48], [-6.8, 2.32, 31.82], [-9.95, 3.95, 31.9], [-5.61, 4.13, 30.09], [-6.99, 8.2, 30.91], [-3.75, 6.09, 30.7], [-1.12, 4.27, 53.9], [-12.17, 1.97, 53.68], [-0.53, 6.58, 53.02], [-3.17, 1.91, 52.37], [1.69, 7.81, 52.22], [-2.34, 7.32, 50.9], [0.26, 4.78, 50.51], [0.16, 8.13, 49.96], [-12.64, 0.59, 49.24], [-1.95, 2.45, 49.08], [0.89, 6.76, 47.7], [-4.48, 0.32, 47.53], [-1.2, 1.05, 46.84], [-1.25, 4.31, 46.14], [-12.42, 1.93, 45.99], [-2.68, 1.4, 44.55], [-11.55, 7.32, 44.4], [-0.14, 2.28, 43.7], [-2.6, 7.16, 43.01], [0.07, 4.87, 42.84], [-13.17, 0.88, 41.45], [-2.47, 2.74, 41.28], [0.81, 3.47, 40.59], [0.76, 6.73, 39.89], [-4.67, 0.2, 39.74], [-0.67, 3.82, 38.31], [-11.83, 1.44, 38.16], [-11.9, 4.7, 37.46], [-2.89, 1.29, 36.76], [-11.7, 7.29, 36.59], [-11.09, 3.34, 35.24], [-0.46, 5.26, 35.06], [-10.95, 5.93, 34.39], [-13.33, 0.93, 33.92], [-2.56, 2.71, 33.64], [1.34, 6.43, 32.22], [-3.77, 0.31, 31.47], [-10.08, 7.1, 31.14], [-0.88, 4.15, 30.92], [-12.43, 1.56, 30.74]], "relaxed_positions_A": [[-3.45, 0.0, 6.8], [-12.25, 5.3, 7.04], [-6.11, 2.98, 7.06], [-1.24, 1.87, 6.59], [-3.36, 6.44, 6.58], [-4.59, 8.3, 8.58], [-2.36, 5.37, 8.61], [-2.23, 2.93, 8.61], [-4.58, 1.91, 8.69], [-0.0, 6.39, 8.67], [-1.15, 8.29, 10.69], [1.18, 5.38, 10.69], [-5.78, 2.93, 10.69], [-1.17, 1.9, 10.68], [-3.43, 6.39, 10.68], [-4.59, 8.3, 12.66], [-2.3, 5.36, 12.66], [-2.3, 2.94, 12.66], [-4.59, 1.92, 12.66], [0.0, 6.38, 12.66], [-1.15, 8.3, 14.64], [1.15, 5.36, 14.64], [-5.74, 2.94, 14.64], [-1.15, 1.92, 14.64], [-3.44, 6.38, 14.64], [-4.59, 8.3, 16.63], [-2.3, 5.36, 16.63], [-2.3, 2.94, 16.63], [-4.59, 1.92, 16.63], [0.0, 6.38, 16.63], [-1.15, 8.3, 18.62], [1.15, 5.36, 18.62], [-5.74, 2.94, 18.62], [-1.15, 1.92, 18.62], [-3.44, 6.38, 18.62], [-4.59, 8.3, 20.61], [-2.3, 5.36, 20.61], [-2.3, 2.94, 20.61], [-4.59, 1.92, 20.61], [0.0, 6.38, 20.61], [-1.15, 8.3, 22.6], [1.15, 5.36, 22.6], [-5.74, 2.94, 22.6], [-1.15, 1.92, 22.6], [-3.44, 6.38, 22.6], [-6.92, 0.08, 24.55], [-2.26, 5.39, 24.56], [-2.28, 2.94, 24.56], [-4.57, 1.89, 24.55], [0.01, 6.39, 24.59], [-3.44, 0.06, 26.63], [1.01, 5.43, 26.71], [-5.73, 2.95, 26.48], [-1.07, 1.85, 26.6], [-3.52, 6.46, 26.44], [-6.7, 0.08, 28.55], [-2.41, 5.63, 28.46], [-2.54, 3.22, 27.96], [-4.61, 2.2, 28.61], [-0.12, 6.51, 28.65], [-10.33, 0.0, 6.8], [-5.36, 5.3, 7.04], [0.77, 2.98, 7.06], [-8.13, 1.87, 6.59], [-10.24, 6.44, 6.58], [2.29, 8.3, 8.58], [-9.24, 5.37, 8.61], [-9.12, 2.93, 8.61], [-11.47, 1.91, 8.69], [-6.89, 6.39, 8.67], [-8.04, 8.29, 10.69], [-5.7, 5.38, 10.69], [-12.67, 2.93, 10.69], [-8.05, 1.9, 10.68], [-10.31, 6.39, 10.68], [-11.48, 8.3, 12.66], [-9.18, 5.36, 12.66], [-9.18, 2.94, 12.66], [-11.48, 1.92, 12.66], [-6.89, 6.38, 12.66], [-8.03, 8.3, 14.64], [-5.74, 5.36, 14.64], [-12.63, 2.94, 14.64], [-8.03, 1.92, 14.64], [-10.33, 6.38, 14.64], [-11.48, 8.3, 16.63], [-9.18, 5.36, 16.63], [-9.18, 2.94, 16.63], [-11.48, 1.92, 16.63], [-6.89, 6.38, 16.63], [-8.03, 8.3, 18.62], [-5.74, 5.36, 18.62], [-12.63, 2.94, 18.62], [-8.03, 1.92, 18.62], [-10.33, 6.38, 18.62], [-11.48, 8.3, 20.61], [-9.18, 5.36, 20.61], [-9.18, 2.94, 20.61], [-11.48, 1.92, 20.61], [-6.89, 6.38, 20.61], [-8.03, 8.3, 22.6], [-5.74, 5.36, 22.6], [-12.63, 2.94, 22.6], [-8.03, 1.92, 22.6], [-10.33, 6.38, 22.6], [-11.45, 8.25, 24.6], [-9.2, 5.35, 24.6], [-9.2, 2.92, 24.58], [-11.48, 1.91, 24.63], [-6.91, 6.4, 24.52], [-7.97, 8.07, 26.64], [-5.78, 5.35, 26.47], [-12.6, 3.0, 26.6], [-8.06, 2.01, 26.67], [-10.35, 6.27, 26.67], [2.24, 8.08, 28.63], [-9.15, 5.85, 28.98], [-9.27, 3.41, 28.36], [-11.21, 1.85, 28.43], [-6.71, 6.12, 28.6], [-9.17, 0.16, 53.94], [-4.15, 6.15, 53.71], [-8.58, 2.47, 53.05], [-8.93, 6.1, 52.41], [-6.36, 3.7, 52.25], [-10.39, 3.21, 50.93], [-7.79, 0.67, 50.55], [-7.89, 4.02, 49.99], [-4.62, 4.78, 49.28], [-7.7, 6.63, 49.12], [-7.16, 2.65, 47.73], [-10.23, 4.5, 47.56], [-6.95, 5.24, 46.87], [-9.3, 0.2, 46.17], [-4.41, 6.12, 46.02], [-8.44, 5.59, 44.58], [-5.83, 3.21, 44.43], [-5.89, 6.47, 43.73], [-10.65, 3.05, 43.04], [-7.98, 0.76, 42.87], [-5.15, 5.07, 41.48], [-8.22, 6.92, 41.31], [-4.94, 7.66, 40.62], [-7.29, 2.62, 39.92], [-10.43, 4.39, 39.77], [-6.43, 8.01, 38.34], [-3.81, 5.63, 38.19], [-6.18, 0.59, 37.49], [-8.64, 5.48, 36.79], [-5.97, 3.18, 36.62], [-3.12, 7.57, 35.17], [-8.43, 1.08, 35.08], [-5.12, 1.81, 34.25], [-5.16, 5.02, 33.63], [-8.44, 6.75, 33.5], [-6.82, 2.32, 31.8], [-9.95, 3.96, 31.95], [-5.59, 4.13, 30.08], [-6.99, 8.2, 30.92], [-3.75, 6.11, 30.71], [-1.13, 4.3, 53.94], [-12.19, 2.0, 53.71], [-0.54, 6.62, 53.05], [-3.19, 1.95, 52.41], [1.68, 7.85, 52.25], [-2.35, 7.36, 50.93], [0.24, 4.82, 50.55], [0.15, 8.17, 49.99], [-12.66, 0.63, 49.28], [-1.96, 2.48, 49.12], [0.87, 6.8, 47.73], [-4.49, 0.35, 47.56], [-1.21, 1.09, 46.87], [-1.27, 4.35, 46.17], [-12.44, 1.97, 46.02], [-2.7, 1.44, 44.58], [-11.56, 7.36, 44.43], [-0.16, 2.32, 43.73], [-2.62, 7.2, 43.04], [0.05, 4.91, 42.87], [-13.18, 0.92, 41.48], [-2.48, 2.78, 41.31], [0.8, 3.51, 40.62], [0.74, 6.77, 39.92], [-4.69, 0.24, 39.77], [-0.69, 3.86, 38.34], [-11.85, 1.48, 38.19], [-11.92, 4.74, 37.49], [-2.9, 1.33, 36.79], [-11.71, 7.33, 36.62], [-11.1, 3.34, 35.26], [-0.46, 5.27, 35.08], [-10.97, 5.94, 34.41], [-13.33, 0.91, 33.91], [-2.55, 2.71, 33.65], [1.32, 6.45, 32.23], [-3.78, 0.32, 31.48], [-10.07, 7.11, 31.16], [-0.87, 4.15, 30.93], [-12.41, 1.57, 30.74]], "largest_force_eV_per_A": 0.025}, "notes_on_the_results": {"warnings": ["The joined cell has rearranged, moving an atom of Zn in Ba₂ZnSb₂ by 2.1 Å, and another search could end elsewhere.", "Alone, the slab of Ba₂ZnSb₂ has rearranged, moving an atom of Zn by 1.5 Å. Its bare levels are that slab's, and the work is measured against it."]}, "run_times": ["structure search with the learned potential PET-MAD and D3 (200 atoms): 233 s on 16 vCPUs (Intel Xeon).", "r²SCAN+rVV10 potentials and edges of a bulk crystal in our DFT code, 2 runs (5 to 10 atoms): 6 to 10 s each on 16 vCPUs (AMD EPYC).", "HSE06 band edges of a bulk crystal in our DFT code, 2 runs (5 to 10 atoms): 18 to 20 s each on 16 vCPUs (AMD EPYC).", "r²SCAN+rVV10 relaxation of a slab in our DFT code, 3 runs (80 to 200 atoms): 234 to 1,219 s each on 16 vCPUs (AMD EPYC, Intel Xeon).", "r²SCAN+rVV10 single point of a slab in our DFT code (200 atoms): 264 s on 60 vCPUs (Intel Xeon).", "r²SCAN+rVV10 single point of a slab in our DFT code, 2 runs (80 to 120 atoms): 104 to 433 s each on 16 vCPUs (AMD EPYC, Intel Xeon)."]}